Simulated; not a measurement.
{"formula": "La3Pt2Ag2Ge4", "space_group": "Immm", "property": "Bader charges", "method": {"name": "r²SCAN, with Bader's analysis of the density", "program": "our DFT code", "known_error": "In our tests on over 100 crystals, our DFT code's and VASP's mean charges of an element differed by 0.01 e in the median, and by about 0.3 e at most, in perchlorates, where our DFT code's match a calculation with all the electrons."}, "notes": ["Sites are numbered by element in the order of the structure's list, and are given only where an element's atoms differ by 0.05 e or more.", "A Bader charge is not an oxidation state: in a salt it's usually smaller, and in an alloy it also counts how the atoms share the space.", "Our own script averages the atoms' charges, and gives any maximum of the density on a bond between two like atoms of a non-metal or metalloid to those atoms.", "Electrons between the atoms, as in an electride, count as an atom's unless the density has a maximum there.", "The values leave out spin–orbit coupling."], "values": {"mean_charges_e": {"La": 1.64, "Pt": -1.33, "Ag": -0.29, "Ge": -0.42}, "charges_of_unlike_sites_e": {"Ge1": -0.46, "Ge2": -0.38}, "mean_basin_volumes_Å3": {"La": 22.1, "Pt": 26.8, "Ag": 20.0, "Ge": 20.9}}, "structure": {"cell": {"a": 4.318, "b": 4.356, "c": 25.87}, "sites": [["La", "2a", 0, 0, 0], ["La", "4j", 0.5, 0, 0.3554], ["Pt", "4j", 0.5, 0, 0.0935], ["Ag", "4i", 0, 0, 0.2497], ["Ge", "4i", 0, 0, 0.4512], ["Ge", "4j", 0.5, 0, 0.1888]], "relaxed_in": "r²SCAN", "starting_structure": "a guess, made by putting other elements into another crystal's structure, and relaxing or resizing it with learned potentials"}, "ground_state": {"method": "r²SCAN", "program": "our DFT code", "energy_above_hull_meV_per_atom": 15, "magnetic_order": "none"}, "run_times": {"this_property": ["Our DFT code, r²SCAN single point with Bader charges (11 atoms, 400 k-points): 19 s on 16 vCPUs (AMD EPYC)."]}}